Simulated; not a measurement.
{"film": "amorphous In–Ga–Zn oxide (In:Ga:Zn = 3:2:1)", "defect": "one Cl in place of an O", "series": "Cl atoms in place of O in amorphous In–Ga–Zn oxide (In:Ga:Zn = 3:2:1), from site to site", "method": "Plane-wave PAW DFT in our DFT code, at the one k-point (¼, ¼, ¼) and at the film's own fixed lattice. r²SCAN found the structures, with the middle of a smooth cutoff at 330 eV in the searches and then at 540 eV. HSE06, DD-PBE0 and HISS are single points at those structures, at 510 eV. DD-PBE0 has 1/ε∞ = 0.267 of exact exchange, by the film's calculated ε∞, and HISS is a double range-separated hybrid. An even number of electrons was relaxed without spin, and then tested for a lower magnetic state in r²SCAN, but not in the hybrids. \"HSE06, relaxed\" is no single point, but has each structure converged again in HSE06. At each charge DFT relaxed starting structures about the site. Where a first round of those gave a form of the wanted sort, with an even number of electrons, a learned potential proposed more. The lowest form of that sort was taken, which needn't be the lowest in the cell. Where hops were searched, it then settled, step by step, into any lower minimum that it reaches with its charge kept, either over less than 0.2 eV or, if that minimum is no hop away, by a way no higher than its lowest hop. The film wasn't annealed about it. At +1 it's the ion Cl⁻ at the chosen O's site, or within 2.5 Å of it. At −1, r²SCAN searched for a form that traps two further electrons on metals, of which one lies within 4.2 Å of that site or of the ion. Where there is none, or the level (+1/−1) lies over the conduction edge, it's a shallow donor as far as this search shows, and any such trap is at most metastable. Its starts had the ion at or beside its site, so that form and level are for an ion that has had no time to diffuse away. Parting into a neutral vacancy and a distant ion is often lower, and is estimated apart, where both were calculated. That adds the vacancy's formation energy to that of the added ion that is its cell's lowest in r²SCAN, with no interaction or barrier. Charge 0 wasn't searched, since all three traps of one electron that we tested gave it to the band in a larger cell. A hop moves the defect by over 1.5 Å, or changes which anions are bonded to each other. It keeps its charge all the way, and in r²SCAN has a barrier back of at least 0.15 eV. Ways on which the charge leaves for a band weren't aimed at, and don't count. A move of under 2.5 Å counts only if the ion both loses a metal and gains one. Changing places with an O was hardly searched. A hop may only cross the void that it's in, and leaving that can take several times as much, so the lowest doesn't show how mobile it is. Its hops were aimed at places between the film's atoms. Most leave its own site vacant, though an O may move in. Those by way of a second vacancy, which may be far lower, weren't searched. A hop's barrier is r²SCAN's highest saddle over the start, with no zero-point energy or correction for images. Where it has several, those within 0.1 eV of that one were tested too, and some lower ones, as where its prefactor is large. Its rate adds the waiting time over any of them that lengthens the wait by a quarter or more in some method. An untested one may still be the slowest. A rate is along that one way, and counts no time in any minimum but the start. A hop's end may fall further. A single hop may be undone, so these aren't the activation energies of diffusion. Climbing-image nudged elastic bands (NEBs) ran towards the likeliest neighbouring minima. A saddle was sought at each hump, and any that converged was relaxed down both sides, until saddles, or NEBs with no hump, joined the two ends, or a few rounds had run. The lowest hops found are given, with each sort of end in turn. Rates are from harmonic transition-state theory with quantum modes and no thermal expansion, times Skodje and Truhlar's tunnelling factor for a parabolic barrier. A prefactor is one saddle's rate divided by exp(−barrier/kT), so it includes the zero-point energy, which the barrier leaves out. Every method's rate has r²SCAN's prefactor, in which any other mode within 15 cm⁻¹ of zero counts as 15. The modes are the whole cell's, at the lower cutoff. Structures and charges are r²SCAN's. A way that was still unjoined after a few rounds of NEBs was dropped, unless those put it under every joined hop, in which case more were run. In, Ga and Zn count as bonded to O, F or N within 2.65, 2.35 and 2.5 Å, and to Cl within 0.35 more. Two anions are bonded within 2.1 Å, or 2.3 with Cl. A metal's count of O leaves out an added O₂. Its bond to O is broken or made if it passes that length by 0.15 Å on both sides.", "film's_making": "The film is modelled by 8 cubic, periodic and stoichiometric cells of 174 atoms, with no surface and no hydrogen of their own. A learned potential cooled each from a melt, at 10 K/ps from 1,900 to 700 K, at no pressure. r²SCAN relaxed the cells to zero pressure, though a cube keeps a shear stress of about 1 GPa, and aged them: it put a vacancy (neutral, and +2) or a proton at each O, or a hydride beside each metal atom, relaxed, undid that and relaxed again, and kept any form that was over 0.04 eV lower with no O–O or metal–metal bond. A wider search can still find lower ones. A sputtered or ALD film isn't made so, and its structure may differ.", "known_errors": "At 14 sites of seven such defects in two compositions, r²SCAN's search was repeated with about twice the starts and paths. Two, of F and Cl in an O's place, found lower starts and hadn't ended. Of the others' 14 lowest barriers, eight stayed within 0.05 eV, and six fell, by 3 to 23%, so a lower hop is often missed. Converged again in cells four times as large, in r²SCAN at the lower cutoff, 13 barriers moved by 0.06 eV (root mean square; 4% of their mean), and one of them by about 20%. Another, which moves 26 atoms, didn't converge there. At the same structures, 94 r²SCAN barriers, none of them O₂'s, differed in VASP by 0.05 eV (root mean square; 4% of their mean), and the oxide ion's by 9%. Against the RPA at the same structures, 131 barriers of F, Cl, N₂ and the oxide ion differed by 8% in r²SCAN, 4% in HSE06, 5% in DD-PBE0 and 14% in HISS (root mean squares, over their mean of 1.3 eV). These defects' prefactors weren't tested, and nor was the harmonic approximation.", "lab_check": "We know of no measured barrier or rate that is surely this defect's, so these values are unchecked.", "cell": {"atoms": "In36 Ga24 Zn12 O102", "side_Å": 12.99, "film's_density_g/cm³": 6.15}, "site": "cell 3, site 141 (In2GaZn), an O that was chosen at random, apart from its cell's others", "charges": [{"charge": "+1", "start": {"it_is": "a chloride ion", "its_anions": [{"atom": "Cl", "its_metals_(and_how_many_O_each_has)": "Zn at 2.34 Å (4 O), Ga at 2.37 Å (4 O), In at 2.74 Å (5 O), In at 2.77 Å (5 O)", "Bader_charge_e": -0.65}]}, "search": "54 relaxations at neighbouring places, 65 NEBs and 21 saddles, some of which may be the same", "hops": [{"hop": "Cl moves to another place", "its_move_Å": 3.08, "its_metals": {"kept": "Ga", "lost": "In2Zn", "gained": "In"}, "from_its_site_at_the_start_and_the_end_Å": [0.1, 3.1], "an_O_ends_within_1_Å_of_where_it_was": false, "saddles_on_the_way": 4, "film's_change": {"furthest_move": "Cl by 3.08 Å", "move_over_0.5_Å": "1 Cl, 7 O, 1 Ga and 2 Zn", "bonds_broken": "5 In–O, 1 Ga–O and 3 Zn–O", "bonds_made": "3 In–O, 1 Ga–O and 2 Zn–O"}, "saddle": {"its_unstable_mode_moves_most": "Cl", "its_anions": [{"atom": "Cl", "its_metals_(and_how_many_O_each_has)": "Ga at 2.27 Å (3 O), In at 2.69 Å (4 O)", "Bader_charge_e": -0.66}], "atoms_within_3.5_Å_of_the_moving_Cl_xyz": "Cl 0.00 0.00 0.00; Ga 1.73 1.44 0.28; O -2.50 0.75 0.23; In 1.24 -1.89 -1.47; O 0.76 -2.11 1.58; Ga -1.94 1.54 -1.36; O 2.45 0.92 -1.26; O -0.51 2.65 -1.13; O -0.71 -2.63 -1.24; O 2.42 0.53 1.70; In -1.29 -2.61 0.75; Zn -1.89 1.34 2.01; Zn 2.80 -1.36 1.27; O 0.45 -1.11 -3.27", "imaginary_wavenumber_cm⁻¹": 65}, "end": {"it_is": "a chloride ion", "its_anions": [{"atom": "Cl", "its_metals_(and_how_many_O_each_has)": "Ga at 2.25 Å (3 O), In at 2.64 Å (5 O)", "Bader_charge_e": -0.65}]}, "end_over_the_start_eV": {"r²SCAN": 1.56, "HSE06": 1.5, "DD-PBE0": 1.51, "HISS": 1.5, "HSE06, relaxed": 1.51}, "barrier_eV": {"r²SCAN": 2.24, "HSE06": 2.13, "DD-PBE0": 2.13, "HISS": 2.1, "HSE06, relaxed": 2.12}, "barrier's_range_across_methods": {"eV": 0.15, "percent_of_their_mean": 7}, "zero-point_change_eV": 0.06, "rates": {"100 °C": {"prefactor_THz": 3.2, "log10_of_the_rate_per_second": {"r²SCAN": -17.8, "HSE06": -16.3, "DD-PBE0": -16.2, "HISS": -15.8, "HSE06, relaxed": -16.2}, "range_in_decades": 2.0}, "250 °C": {"prefactor_THz": 4.7, "log10_of_the_rate_per_second": {"r²SCAN": -9.0, "HSE06": -7.9, "DD-PBE0": -7.8, "HISS": -7.5, "HSE06, relaxed": -7.8}, "range_in_decades": 1.4}, "400 °C": {"prefactor_THz": 5.6, "log10_of_the_rate_per_second": {"r²SCAN": -4.1, "HSE06": -3.2, "DD-PBE0": -3.2, "HISS": -2.9, "HSE06, relaxed": -3.1}, "range_in_decades": 1.1}}}], "barriers_of_the_other_hops_that_were_found,_in_r²SCAN_at_the_lower_cutoff_eV": [2.37, 3.27], "notes": ["While its hops were searched, it settled 0.12 eV under the first search's lowest form, in r²SCAN, and they start from there.", "r²SCAN's search also met a minimum 0.91 eV under the start, with the defect 5.6 Å away and 16 of the atoms moved by over 0.5 Å. That may be a gain of the film's own."]}], "note_on_the_runs": "A run of rough relaxations has up to four, with the time of all and the steps of the longest.", "run_times": ["rough r²SCAN relaxations of a search, in our DFT code, 15 runs (174 atoms): 409 to 2,211 s each on 4 vCPUs (AMD EPYC, AMD EPYC 9755, Intel Xeon).", "rough r²SCAN bands, with their saddles and descents, in our DFT code, 65 runs (174 atoms): 242 to 7,350 s each on 4 vCPUs (AMD EPYC, AMD EPYC 9755, Intel Xeon).", "r²SCAN saddle search and single point, in our DFT code (174 atoms): 354 s on 8 vCPUs (AMD EPYC 9755).", "single points in HSE06, DD-PBE0, HISS, with the search for lower states, in our DFT code, 2 runs (174 atoms): 40 to 51 s each on one H100.", "HSE06 saddle search and single point, in our DFT code (174 atoms): 31 s on one H100.", "r²SCAN relaxation and single point, in our DFT code (174 atoms): 377 s on 8 vCPUs (AMD EPYC 9755).", "HSE06 relaxation and single point, in our DFT code (174 atoms): 22 s on one H100.", "the whole cell's rough r²SCAN force constants, by finite differences, in our DFT code, 2 runs (174 atoms): 196 to 232 s each on one H100."]}